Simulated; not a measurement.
{"series": "Diffusion of Se along the Σ11 (113)[1-10] symmetric tilt boundary of metals", "what_changes": "the host", "about": "These values are gathered from the members' own records, and the series may have further members that aren't given here. A pair of members is compared in the methods that have both. The methods disagree on it if two put it in opposite orders, each by more than any stated margin, and it's otherwise too close to tell if one is within that margin. Signs are counted likewise. A percentage is null where the mean size is within the margin. Agreement between methods doesn't show that they're right.", "quantities": [{"quantity": "activation energy in the easiest direction, in eV", "methods_and_checks": ["r²SCAN forms and saddles in the DFT code, from a learned potential's search, with the other methods as single points on those structures, scaled to their own lattices. They're at 0 K, with one defect in a small periodic cell. Each activation energy counts from the lowest state in its own cell, so a boundary that binds the mover can have a higher one than the crystal and still carry more. H, B, C, N and O were made to travel only as interstitials. This sort missed its lab check, of activation energies in metals. Differences between guests in one metal were off by 0.41 eV, or 148% of their measured size. Differences between metals' self-diffusion were off by 0.50 eV, or 54% of their measured size. Most guests' measurements are of the triple product, which includes segregation, and were compared with the route's top over the guest in the perfect crystal. The median of three of our higher-energy boundaries stood for a polycrystal. Each was taken in its easiest direction, though a real polycrystal needs the harder ones too."], "members": [{"member": "Cu (fcc)", "r²SCAN": 1.19, "PBEsol": 1.29, "RPBE": 1.02}, {"member": "Rh (fcc)", "r²SCAN": 2.31, "PBEsol": 2.58, "RPBE": 2.13}, {"member": "Ir (fcc)", "r²SCAN": 2.38, "PBEsol": 2.69, "RPBE": 2.23}], "agreement": {"margin": 0.05, "all methods": {"on_each_member's_sign": {"agree": 3, "disagree": 0}, "on_each_pair's_order": {"agree": 3, "disagree": 0}}, "PBEsol against r²SCAN": {"on_each_member's_sign": {"agree": 3, "disagree": 0}, "on_each_pair's_order": {"agree": 3, "disagree": 0}, "mean_difference": 0.227, "mean_absolute_difference_as_percent_of_the_mean_size": 11.6, "mean_absolute_difference_in_changes_between_members_as_percent_of_their_mean_size": 17.6}, "RPBE against r²SCAN": {"on_each_member's_sign": {"agree": 3, "disagree": 0}, "on_each_pair's_order": {"agree": 3, "disagree": 0}, "mean_difference": -0.167, "mean_absolute_difference_as_percent_of_the_mean_size": 8.5, "mean_absolute_difference_in_changes_between_members_as_percent_of_their_mean_size": 2.5}}}, {"quantity": "segregation energy of the lowest state, in eV (negative where it's bound)", "methods_and_checks": ["r²SCAN forms and saddles in the DFT code, from a learned potential's search, with the other methods as single points on those structures, scaled to their own lattices. They're at 0 K, with one defect in a small periodic cell. Each activation energy counts from the lowest state in its own cell, so a boundary that binds the mover can have a higher one than the crystal and still carry more. H, B, C, N and O were made to travel only as interstitials. This sort missed its lab check, of activation energies in metals. Differences between guests in one metal were off by 0.41 eV, or 148% of their measured size. Differences between metals' self-diffusion were off by 0.50 eV, or 54% of their measured size. Most guests' measurements are of the triple product, which includes segregation, and were compared with the route's top over the guest in the perfect crystal. The median of three of our higher-energy boundaries stood for a polycrystal. Each was taken in its easiest direction, though a real polycrystal needs the harder ones too."], "members": [{"member": "Cu (fcc)", "r²SCAN": -0.35, "PBEsol": -0.33, "RPBE": -0.27}, {"member": "Rh (fcc)", "r²SCAN": -0.62, "PBEsol": -0.61, "RPBE": -0.55}, {"member": "Ir (fcc)", "r²SCAN": -0.92, "PBEsol": -0.87, "RPBE": -0.8}], "agreement": {"margin": 0.05, "all methods": {"on_each_member's_sign": {"agree": 3, "disagree": 0}, "on_each_pair's_order": {"agree": 3, "disagree": 0}}, "PBEsol against r²SCAN": {"on_each_member's_sign": {"agree": 3, "disagree": 0}, "on_each_pair's_order": {"agree": 3, "disagree": 0}, "mean_difference": 0.0267, "mean_absolute_difference_as_percent_of_the_mean_size": 4.2, "mean_absolute_difference_in_changes_between_members_as_percent_of_their_mean_size": 7.0}, "RPBE against r²SCAN": {"on_each_member's_sign": {"agree": 3, "disagree": 0}, "on_each_pair's_order": {"agree": 3, "disagree": 0}, "mean_difference": 0.09, "mean_absolute_difference_as_percent_of_the_mean_size": 14.3, "mean_absolute_difference_in_changes_between_members_as_percent_of_their_mean_size": 8.8}}}, {"quantity": "activation energy in the easiest direction less the perfect crystal's, in eV", "methods_and_checks": ["r²SCAN forms and saddles in the DFT code, from a learned potential's search, with the other methods as single points on those structures, scaled to their own lattices. They're at 0 K, with one defect in a small periodic cell. Each activation energy counts from the lowest state in its own cell, so a boundary that binds the mover can have a higher one than the crystal and still carry more. H, B, C, N and O were made to travel only as interstitials. This sort missed its lab check, of activation energies in metals. Differences between guests in one metal were off by 0.41 eV, or 148% of their measured size. Differences between metals' self-diffusion were off by 0.50 eV, or 54% of their measured size. Most guests' measurements are of the triple product, which includes segregation, and were compared with the route's top over the guest in the perfect crystal. The median of three of our higher-energy boundaries stood for a polycrystal. Each was taken in its easiest direction, though a real polycrystal needs the harder ones too."], "members": [{"member": "Cu (fcc)", "r²SCAN": -0.39, "PBEsol": -0.45, "RPBE": -0.37}, {"member": "Rh (fcc)", "r²SCAN": -0.31, "PBEsol": -0.45, "RPBE": -0.35}, {"member": "Ir (fcc)", "r²SCAN": -0.74, "PBEsol": -0.89, "RPBE": -0.84}], "agreement": {"margin": 0.05, "all methods": {"on_each_member's_sign": {"agree": 3, "disagree": 0}, "on_each_pair's_order": {"agree": 2, "disagree": 0, "too_close_to_tell": 1}}, "PBEsol against r²SCAN": {"on_each_member's_sign": {"agree": 3, "disagree": 0}, "on_each_pair's_order": {"agree": 2, "disagree": 0, "too_close_to_tell": 1}, "mean_difference": -0.117, "mean_absolute_difference_as_percent_of_the_mean_size": 24.3, "mean_absolute_difference_in_changes_between_members_as_percent_of_their_mean_size": 20.9}, "RPBE against r²SCAN": {"on_each_member's_sign": {"agree": 3, "disagree": 0}, "on_each_pair's_order": {"agree": 2, "disagree": 0, "too_close_to_tell": 1}, "mean_difference": -0.04, "mean_absolute_difference_as_percent_of_the_mean_size": 11.1, "mean_absolute_difference_in_changes_between_members_as_percent_of_their_mean_size": 27.9}}}, {"quantity": "activation energy of that mover's dilute flux in the easiest direction less the perfect crystal's, in eV (with the segregation energy counted)", "methods_and_checks": ["r²SCAN forms and saddles in the DFT code, from a learned potential's search, with the other methods as single points on those structures, scaled to their own lattices. They're at 0 K, with one defect in a small periodic cell. Each activation energy counts from the lowest state in its own cell, so a boundary that binds the mover can have a higher one than the crystal and still carry more. H, B, C, N and O were made to travel only as interstitials. This sort missed its lab check, of activation energies in metals. Differences between guests in one metal were off by 0.41 eV, or 148% of their measured size. Differences between metals' self-diffusion were off by 0.50 eV, or 54% of their measured size. Most guests' measurements are of the triple product, which includes segregation, and were compared with the route's top over the guest in the perfect crystal. The median of three of our higher-energy boundaries stood for a polycrystal. Each was taken in its easiest direction, though a real polycrystal needs the harder ones too."], "members": [{"member": "Cu (fcc)", "r²SCAN": -0.74, "PBEsol": -0.78, "RPBE": -0.64}, {"member": "Rh (fcc)", "r²SCAN": -0.93, "PBEsol": -1.06, "RPBE": -0.9}, {"member": "Ir (fcc)", "r²SCAN": -1.65, "PBEsol": -1.76, "RPBE": -1.64}], "agreement": {"margin": 0.05, "all methods": {"on_each_member's_sign": {"agree": 3, "disagree": 0}, "on_each_pair's_order": {"agree": 3, "disagree": 0}}, "PBEsol against r²SCAN": {"on_each_member's_sign": {"agree": 3, "disagree": 0}, "on_each_pair's_order": {"agree": 3, "disagree": 0}, "mean_difference": -0.0933, "mean_absolute_difference_as_percent_of_the_mean_size": 8.4, "mean_absolute_difference_in_changes_between_members_as_percent_of_their_mean_size": 9.9}, "RPBE against r²SCAN": {"on_each_member's_sign": {"agree": 3, "disagree": 0}, "on_each_pair's_order": {"agree": 3, "disagree": 0}, "mean_difference": 0.0467, "mean_absolute_difference_as_percent_of_the_mean_size": 4.2, "mean_absolute_difference_in_changes_between_members_as_percent_of_their_mean_size": 9.9}}}]}